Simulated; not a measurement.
{"series": "Thermal ALD on NiSi(111) from Ni(EtCp)2", "what_changes": "the co-reactant", "about": "These values are gathered from the members' own records, and the series may have further members that aren't given here. A pair of members is compared in the methods that have both. The methods disagree on it if two put it in opposite orders, each by more than any stated margin, and it's otherwise too close to tell if one is within that margin. Signs are counted likewise. A percentage is null where the mean size is within the margin. Agreement between methods doesn't show that they're right.", "quantities": [{"quantity": "the lowest temperature at which the film grows, limited or not, in K", "methods_and_checks": ["Our own mean-field simulations of thermal ALD on one face of the film, every 25 °C from 50 to 650 °C, with rate constants from plane-wave DFT: rev-vdW-DF2's structures and vibrations, and each functional's single points. Doses are 10 Pa of the precursor for 2 s and 100 Pa of each co-reactant for 10 s. optB88-vdW is close kin to rev-vdW-DF2, and RPBE has no dispersion, which can give a molecule a false barrier to landing. The model has only the film's own surface and buries free carbon only where a quantity says so, so it can miss the decomposition that ends a real window. It assumes that by-products never return, so that an uphill cycle can run, that a dose of Si or B limits itself, and that just one layer of a compound film can react in a cycle, and mixes freely. It also assumes that H and a co-reactant's own species don't crowd the precursor's, though in DFT's layers they do. Many windows rest on that, so a note gives rev-vdW-DF2's value with shared crowding where it differs. Each cycle has its own list of steps, whose choice can change a carbon-bearing precursor's growth hundreds of times, and decide whether there is any. A full layer can jam, since a step's products need their whole size in it, which can give a false lack of growth. Growth can be very sensitive to those sizes: making one residue 7% smaller cut one cycle's a hundredfold, and giving fragments that differ only in H their own sizes, in place of one, moved some onsets by over 200 K, in several functionals alike. Growth counts as the film's where it's near its composition, the precursor doesn't go on depositing with its residues, and no one foreign solid stays favoured, with over one atom a nm² of its foreign elements on the face, through all the doses (in unlimited growth, the precursor's) of the last cycle, or of most of the last ones where they swing. One usually is after some dose, so a real film may be impure. Growth doesn't count as self-limited where a longer dose of the precursor, or of a co-reactant with Al or Zn, was found to raise the deposit steeply, to several layers. All four functionals put every checked deposition from a halide, a carbonyl or RuO4 too far uphill, by about half of its enthalpy's mean size, so a lack of growth, or etching, may be false even where they agree. This model missed our pass mark against published processes (70% of each outcome right, and temperatures within 50 K, better than guessing their median and 75% in order). So did an earlier version, whose cases guided its changes. It ran at its own doses, on flat faces, and is fitted to no case, but wasn't built blind to any. Growth counted, self-limited or not, at any temperature that the paper tried, unless one foreign solid stayed favoured. The figures are rev-vdW-DF2's. Its new cases are too few for a pass. Of 6 processes that grew the metal, it grew it in 3, but all of those are just old cases with one more dose. In 6 that grew an oxide or a nitride, it grew no metal, but nothing else either. For 7 precursors, its temperatures of decomposition were a mean 219 K from the published ones (42% of the absolute temperature; +162 K with its sign), or 120 K (23%; +40 K) if their carbon can become graphite, against 85 K for guessing their median. Many of the published ones are only upper bounds, and one is disputed. On the old cases, which are no test of the changes, it grew the metal in 19 of the 24 that did (RPBE in 4, and rev-vdW-DF2 in 2 if every adsorbate crowds every other), and wrongly in 3 of the 11 that didn't. It was off by 78 K (16%; +58 K) in 18 lowest reported temperatures of growth, against 47 K for guessing, and by 267 K (50%; +255 K) in 8 of decomposition, or 126 K (24%; +37 K) with graphite, against 86 K. Temperatures outside 50 to 650 °C count as those ends, and without graphite 9 of the 15 precursors didn't decompose below 650 °C. Most of the processes that grew the metal burn the ligands of Ru, Rh or Ir, and none confirms the model's growth from a chloride, or of a silicide or an aluminide. The model also missed our pass mark on published processes for Co, Cu, Ni, Pt, W and four nitrides, with no silicide or aluminide among them. They were listed beforehand, but the model was then changed after runs on closely related cycles, and a few weren't calculated. In rev-vdW-DF2 it grew the metal in 13 of 15 that did (7 if every adsorbate crowds every other, and 4 in RPBE), though two of those were only a Cu precursor's own decomposition. The count stayed at 13 until more of nitrogen's steps were added, which made it 14, but that came after these results had been seen, so the gain is no test. It grew the metal in just 2 of 12 more that had been set aside as poorer tests. It grew a conducting nitride in 2 of 10 that did, and only from 450 °C. Of 28 that gave an oxide, another nitride or nothing, it wrongly grew the conductor in 11 (4 with that crowding), and nothing in 14. With O₂ or O₃ as the only co-reactant, all 12 processes of Co, Cu, Ni and W really gave oxides, but it gave the metal in 7. It was off by a mean 122 K (23% of the absolute temperature; +89 K with its sign) in 11 lowest reported temperatures of growth, most of all on the nitrides, against 79 K for guessing their median. In 11 temperatures of decomposition, many only bounds and none on Cu or Ni, it was off by 264 K (51%; +264 K), or 135 K (26%; +84 K) with graphite, against 66 K. Those figures count as 650 °C the 2 that didn't grow below that, and the 7 that didn't decompose (1 with graphite)."], "members": [{"member": "Si2Cl6 and then H2", "note": "None up to 923 K in rev-vdW-DF2, r²SCAN+rVV10, optB88-vdW and RPBE. Any metal from the precursor by itself grows at this compound face's rates, though it would soon cover the face, so such growth may be false. The precursor's carbon has no sink in the model's main runs, so any that stays shuts the face, and limits the growth by assumption. A lack of deposition by the precursor alone, or a window's upper end, is therefore no sign that it's stable. In the other limit, if its carbon can also become graphite with no barrier, which may be too easy, the precursor alone first goes on depositing at 325 °C in rev-vdW-DF2. Only bare C atoms and chains become graphite, so any other fragments can jam the face, and delay that by over 100 K."}, {"member": "Si2H6", "note": "None up to 923 K in rev-vdW-DF2, r²SCAN+rVV10, optB88-vdW and RPBE. Any metal from the precursor by itself grows at this compound face's rates, though it would soon cover the face, so such growth may be false. The precursor's carbon has no sink in the model's main runs, so any that stays shuts the face, and limits the growth by assumption. A lack of deposition by the precursor alone, or a window's upper end, is therefore no sign that it's stable. In the other limit, if its carbon can also become graphite with no barrier, which may be too easy, the precursor alone first goes on depositing at 325 °C in rev-vdW-DF2. Only bare C atoms and chains become graphite, so any other fragments can jam the face, and delay that by over 100 K. Growth counts as self-limited at 200 to 275 °C in rev-vdW-DF2, but may not be saturated, since at up to 100 K less the deposit rises steeply with a longer dose."}, {"member": "Si3H8", "note": "None up to 923 K in rev-vdW-DF2, r²SCAN+rVV10, optB88-vdW and RPBE. Any metal from the precursor by itself grows at this compound face's rates, though it would soon cover the face, so such growth may be false. The precursor's carbon has no sink in the model's main runs, so any that stays shuts the face, and limits the growth by assumption. A lack of deposition by the precursor alone, or a window's upper end, is therefore no sign that it's stable. In the other limit, if its carbon can also become graphite with no barrier, which may be too easy, the precursor alone first goes on depositing at 325 °C in rev-vdW-DF2. Only bare C atoms and chains become graphite, so any other fragments can jam the face, and delay that by over 100 K. Growth counts as self-limited at 200 to 275 °C in rev-vdW-DF2, but may not be saturated, since at up to 100 K less the deposit rises steeply with a longer dose."}, {"member": "SiCl4 and then H2", "note": "None up to 923 K in rev-vdW-DF2, r²SCAN+rVV10, optB88-vdW and RPBE. Any metal from the precursor by itself grows at this compound face's rates, though it would soon cover the face, so such growth may be false. The precursor's carbon has no sink in the model's main runs, so any that stays shuts the face, and limits the growth by assumption. A lack of deposition by the precursor alone, or a window's upper end, is therefore no sign that it's stable. In the other limit, if its carbon can also become graphite with no barrier, which may be too easy, the precursor alone first goes on depositing at 325 °C in rev-vdW-DF2. Only bare C atoms and chains become graphite, so any other fragments can jam the face, and delay that by over 100 K."}, {"member": "SiH2Cl2", "note": "None up to 923 K in rev-vdW-DF2, r²SCAN+rVV10, optB88-vdW and RPBE. Any metal from the precursor by itself grows at this compound face's rates, though it would soon cover the face, so such growth may be false. The precursor's carbon has no sink in the model's main runs, so any that stays shuts the face, and limits the growth by assumption. A lack of deposition by the precursor alone, or a window's upper end, is therefore no sign that it's stable. In the other limit, if its carbon can also become graphite with no barrier, which may be too easy, the precursor alone first goes on depositing at 325 °C in rev-vdW-DF2. Only bare C atoms and chains become graphite, so any other fragments can jam the face, and delay that by over 100 K. Growth counts as self-limited at 525 to 650 °C in r²SCAN+rVV10, though it's unlimited at a lower temperature. Only thresholds tell the two apart, so it may still rise in step with the dose."}, {"member": "SiH2I2", "note": "None up to 923 K in rev-vdW-DF2, r²SCAN+rVV10, optB88-vdW and RPBE. The cycles already deposit from 598 K in rev-vdW-DF2 (solid C), 523 K in r²SCAN+rVV10 (solid SiC) and 698 K in optB88-vdW (solid C), and only the favouring of that solid keeps this from counting. How much of it would form wasn't calculated. Any metal from the precursor by itself grows at this compound face's rates, though it would soon cover the face, so such growth may be false. The precursor's carbon has no sink in the model's main runs, so any that stays shuts the face, and limits the growth by assumption. A lack of deposition by the precursor alone, or a window's upper end, is therefore no sign that it's stable. In the other limit, if its carbon can also become graphite with no barrier, which may be too easy, the precursor alone first goes on depositing at 325 °C in rev-vdW-DF2. Only bare C atoms and chains become graphite, so any other fragments can jam the face, and delay that by over 100 K. Growth counts as self-limited at 500 to 600 °C in r²SCAN+rVV10; 325 to 350 °C in optB88-vdW, though it's unlimited at a lower temperature. Only thresholds tell the two apart, so it may still rise in step with the dose. In rev-vdW-DF2 at 350 to 400 °C a dose converts or removes nearly all of the main solid in the one layer within reach, so with a deeper reach it might go on."}, {"member": "SiH3CH3", "note": "None up to 923 K in rev-vdW-DF2, r²SCAN+rVV10, optB88-vdW and RPBE. Any metal from the precursor by itself grows at this compound face's rates, though it would soon cover the face, so such growth may be false. The precursor's carbon has no sink in the model's main runs, so any that stays shuts the face, and limits the growth by assumption. A lack of deposition by the precursor alone, or a window's upper end, is therefore no sign that it's stable. In the other limit, if its carbon can also become graphite with no barrier, which may be too easy, the precursor alone first goes on depositing at 325 °C in rev-vdW-DF2. Only bare C atoms and chains become graphite, so any other fragments can jam the face, and delay that by over 100 K."}, {"member": "SiH3Cl", "note": "None up to 923 K in rev-vdW-DF2, r²SCAN+rVV10, optB88-vdW and RPBE. With shared crowding, 848 K. Any metal from the precursor by itself grows at this compound face's rates, though it would soon cover the face, so such growth may be false. The precursor's carbon has no sink in the model's main runs, so any that stays shuts the face, and limits the growth by assumption. A lack of deposition by the precursor alone, or a window's upper end, is therefore no sign that it's stable. In the other limit, if its carbon can also become graphite with no barrier, which may be too easy, the precursor alone first goes on depositing at 325 °C in rev-vdW-DF2. Only bare C atoms and chains become graphite, so any other fragments can jam the face, and delay that by over 100 K."}, {"member": "SiH3N(CH3)2", "note": "None up to 923 K in rev-vdW-DF2, r²SCAN+rVV10, optB88-vdW and RPBE. Any metal from the precursor by itself grows at this compound face's rates, though it would soon cover the face, so such growth may be false. The precursor's carbon has no sink in the model's main runs, so any that stays shuts the face, and limits the growth by assumption. A lack of deposition by the precursor alone, or a window's upper end, is therefore no sign that it's stable. In the other limit, if its carbon can also become graphite with no barrier, which may be too easy, the precursor alone first goes on depositing at 325 °C in rev-vdW-DF2. Only bare C atoms and chains become graphite, so any other fragments can jam the face, and delay that by over 100 K. "}, {"member": "SiH4", "note": "None up to 923 K in r²SCAN+rVV10 and RPBE. With shared crowding, 473 K. At 175 °C in optB88-vdW the deposit's ratio of Si to Ni is over an eighth off 1, so some or all of it is another silicide or the metal, though it counts as NiSi. Any metal from the precursor by itself grows at this compound face's rates, though it would soon cover the face, so such growth may be false. The precursor's carbon has no sink in the model's main runs, so any that stays shuts the face, and limits the growth by assumption. A lack of deposition by the precursor alone, or a window's upper end, is therefore no sign that it's stable. In the other limit, if its carbon can also become graphite with no barrier, which may be too easy, the precursor alone first goes on depositing at 325 °C in rev-vdW-DF2. Only bare C atoms and chains become graphite, so any other fragments can jam the face, and delay that by over 100 K. At 275 °C in optB88-vdW the cycles don't settle, but swing, and their mean is given. Such swings need the model's uniform layer, and may not be real. In rev-vdW-DF2 at 175 to 225 °C a dose converts or removes nearly all of the main solid in the one layer within reach, so with a deeper reach it might go on.", "rev-vdW-DF2": 348.0, "optB88-vdW": 373.0}, {"member": "SiH4 and then H2", "note": "None up to 923 K in r²SCAN+rVV10 and RPBE. With shared crowding, 473 K. At 175 °C in optB88-vdW the deposit's ratio of Si to Ni is over an eighth off 1, so some or all of it is another silicide or the metal, though it counts as NiSi. Any metal from the precursor by itself grows at this compound face's rates, though it would soon cover the face, so such growth may be false. The precursor's carbon has no sink in the model's main runs, so any that stays shuts the face, and limits the growth by assumption. A lack of deposition by the precursor alone, or a window's upper end, is therefore no sign that it's stable. In the other limit, if its carbon can also become graphite with no barrier, which may be too easy, the precursor alone first goes on depositing at 325 °C in rev-vdW-DF2. Only bare C atoms and chains become graphite, so any other fragments can jam the face, and delay that by over 100 K. Growth counts as self-limited at 625 to 650 °C in r²SCAN+rVV10, though it's unlimited at a lower temperature. Only thresholds tell the two apart, so it may still rise in step with the dose. At 275 °C in optB88-vdW the cycles don't settle, but swing, and their mean is given. Such swings need the model's uniform layer, and may not be real. In rev-vdW-DF2 at 175 to 200 and 325 to 400 °C a dose converts or removes nearly all of the main solid in the one layer within reach, so with a deeper reach it might go on.", "rev-vdW-DF2": 348.0, "optB88-vdW": 348.0}, {"member": "SiHCl3 and then H2", "note": "None up to 923 K in rev-vdW-DF2, r²SCAN+rVV10, optB88-vdW and RPBE. Any metal from the precursor by itself grows at this compound face's rates, though it would soon cover the face, so such growth may be false. The precursor's carbon has no sink in the model's main runs, so any that stays shuts the face, and limits the growth by assumption. A lack of deposition by the precursor alone, or a window's upper end, is therefore no sign that it's stable. In the other limit, if its carbon can also become graphite with no barrier, which may be too easy, the precursor alone first goes on depositing at 325 °C in rev-vdW-DF2. Only bare C atoms and chains become graphite, so any other fragments can jam the face, and delay that by over 100 K."}], "agreement": {"margin": 25.0, "optB88-vdW against rev-vdW-DF2": {"on_each_member's_sign": {"agree": 2, "disagree": 0}, "on_each_pair's_order": {"agree": 0, "disagree": 0, "too_close_to_tell": 1}, "mean_difference": 12.5, "mean_absolute_difference_as_percent_of_the_mean_size": 3.6, "mean_absolute_difference_in_changes_between_members_as_percent_of_their_mean_size": null}}}, {"quantity": "the width of the film's window of self-limited growth up to 400 °C, in K (25 for each temperature in it)", "methods_and_checks": ["Our own mean-field simulations of thermal ALD on one face of the film, every 25 °C from 50 to 650 °C, with rate constants from plane-wave DFT: rev-vdW-DF2's structures and vibrations, and each functional's single points. Doses are 10 Pa of the precursor for 2 s and 100 Pa of each co-reactant for 10 s. optB88-vdW is close kin to rev-vdW-DF2, and RPBE has no dispersion, which can give a molecule a false barrier to landing. The model has only the film's own surface and buries free carbon only where a quantity says so, so it can miss the decomposition that ends a real window. It assumes that by-products never return, so that an uphill cycle can run, that a dose of Si or B limits itself, and that just one layer of a compound film can react in a cycle, and mixes freely. It also assumes that H and a co-reactant's own species don't crowd the precursor's, though in DFT's layers they do. Many windows rest on that, so a note gives rev-vdW-DF2's value with shared crowding where it differs. Each cycle has its own list of steps, whose choice can change a carbon-bearing precursor's growth hundreds of times, and decide whether there is any. A full layer can jam, since a step's products need their whole size in it, which can give a false lack of growth. Growth can be very sensitive to those sizes: making one residue 7% smaller cut one cycle's a hundredfold, and giving fragments that differ only in H their own sizes, in place of one, moved some onsets by over 200 K, in several functionals alike. Growth counts as the film's where it's near its composition, the precursor doesn't go on depositing with its residues, and no one foreign solid stays favoured, with over one atom a nm² of its foreign elements on the face, through all the doses (in unlimited growth, the precursor's) of the last cycle, or of most of the last ones where they swing. One usually is after some dose, so a real film may be impure. Growth doesn't count as self-limited where a longer dose of the precursor, or of a co-reactant with Al or Zn, was found to raise the deposit steeply, to several layers. All four functionals put every checked deposition from a halide, a carbonyl or RuO4 too far uphill, by about half of its enthalpy's mean size, so a lack of growth, or etching, may be false even where they agree. This model missed our pass mark against published processes (70% of each outcome right, and temperatures within 50 K, better than guessing their median and 75% in order). So did an earlier version, whose cases guided its changes. It ran at its own doses, on flat faces, and is fitted to no case, but wasn't built blind to any. Growth counted, self-limited or not, at any temperature that the paper tried, unless one foreign solid stayed favoured. The figures are rev-vdW-DF2's. Its new cases are too few for a pass. Of 6 processes that grew the metal, it grew it in 3, but all of those are just old cases with one more dose. In 6 that grew an oxide or a nitride, it grew no metal, but nothing else either. For 7 precursors, its temperatures of decomposition were a mean 219 K from the published ones (42% of the absolute temperature; +162 K with its sign), or 120 K (23%; +40 K) if their carbon can become graphite, against 85 K for guessing their median. Many of the published ones are only upper bounds, and one is disputed. On the old cases, which are no test of the changes, it grew the metal in 19 of the 24 that did (RPBE in 4, and rev-vdW-DF2 in 2 if every adsorbate crowds every other), and wrongly in 3 of the 11 that didn't. It was off by 78 K (16%; +58 K) in 18 lowest reported temperatures of growth, against 47 K for guessing, and by 267 K (50%; +255 K) in 8 of decomposition, or 126 K (24%; +37 K) with graphite, against 86 K. Temperatures outside 50 to 650 °C count as those ends, and without graphite 9 of the 15 precursors didn't decompose below 650 °C. Most of the processes that grew the metal burn the ligands of Ru, Rh or Ir, and none confirms the model's growth from a chloride, or of a silicide or an aluminide. The model also missed our pass mark on published processes for Co, Cu, Ni, Pt, W and four nitrides, with no silicide or aluminide among them. They were listed beforehand, but the model was then changed after runs on closely related cycles, and a few weren't calculated. In rev-vdW-DF2 it grew the metal in 13 of 15 that did (7 if every adsorbate crowds every other, and 4 in RPBE), though two of those were only a Cu precursor's own decomposition. The count stayed at 13 until more of nitrogen's steps were added, which made it 14, but that came after these results had been seen, so the gain is no test. It grew the metal in just 2 of 12 more that had been set aside as poorer tests. It grew a conducting nitride in 2 of 10 that did, and only from 450 °C. Of 28 that gave an oxide, another nitride or nothing, it wrongly grew the conductor in 11 (4 with that crowding), and nothing in 14. With O₂ or O₃ as the only co-reactant, all 12 processes of Co, Cu, Ni and W really gave oxides, but it gave the metal in 7. It was off by a mean 122 K (23% of the absolute temperature; +89 K with its sign) in 11 lowest reported temperatures of growth, most of all on the nitrides, against 79 K for guessing their median. In 11 temperatures of decomposition, many only bounds and none on Cu or Ni, it was off by 264 K (51%; +264 K), or 135 K (26%; +84 K) with graphite, against 66 K. Those figures count as 650 °C the 2 that didn't grow below that, and the 7 that didn't decompose (1 with graphite)."], "members": [{"member": "Si2Cl6 and then H2", "note": "Any metal from the precursor by itself grows at this compound face's rates, though it would soon cover the face, so such growth may be false. The precursor's carbon has no sink in the model's main runs, so any that stays shuts the face, and limits the growth by assumption. A lack of deposition by the precursor alone, or a window's upper end, is therefore no sign that it's stable. In the other limit, if its carbon can also become graphite with no barrier, which may be too easy, the precursor alone first goes on depositing at 325 °C in rev-vdW-DF2. Only bare C atoms and chains become graphite, so any other fragments can jam the face, and delay that by over 100 K.", "rev-vdW-DF2": 0.0, "r²SCAN+rVV10": 0.0, "optB88-vdW": 0.0, "RPBE": 0.0}, {"member": "Si2H6", "note": "Any metal from the precursor by itself grows at this compound face's rates, though it would soon cover the face, so such growth may be false. The precursor's carbon has no sink in the model's main runs, so any that stays shuts the face, and limits the growth by assumption. A lack of deposition by the precursor alone, or a window's upper end, is therefore no sign that it's stable. In the other limit, if its carbon can also become graphite with no barrier, which may be too easy, the precursor alone first goes on depositing at 325 °C in rev-vdW-DF2. Only bare C atoms and chains become graphite, so any other fragments can jam the face, and delay that by over 100 K. Growth counts as self-limited at 200 to 275 °C in rev-vdW-DF2, but may not be saturated, since at up to 100 K less the deposit rises steeply with a longer dose.", "rev-vdW-DF2": 0.0, "r²SCAN+rVV10": 0.0, "optB88-vdW": 0.0, "RPBE": 0.0}, {"member": "Si3H8", "note": "Any metal from the precursor by itself grows at this compound face's rates, though it would soon cover the face, so such growth may be false. The precursor's carbon has no sink in the model's main runs, so any that stays shuts the face, and limits the growth by assumption. A lack of deposition by the precursor alone, or a window's upper end, is therefore no sign that it's stable. In the other limit, if its carbon can also become graphite with no barrier, which may be too easy, the precursor alone first goes on depositing at 325 °C in rev-vdW-DF2. Only bare C atoms and chains become graphite, so any other fragments can jam the face, and delay that by over 100 K. Growth counts as self-limited at 200 to 275 °C in rev-vdW-DF2, but may not be saturated, since at up to 100 K less the deposit rises steeply with a longer dose.", "rev-vdW-DF2": 0.0, "r²SCAN+rVV10": 0.0, "optB88-vdW": 0.0, "RPBE": 0.0}, {"member": "SiCl4 and then H2", "note": "Any metal from the precursor by itself grows at this compound face's rates, though it would soon cover the face, so such growth may be false. The precursor's carbon has no sink in the model's main runs, so any that stays shuts the face, and limits the growth by assumption. A lack of deposition by the precursor alone, or a window's upper end, is therefore no sign that it's stable. In the other limit, if its carbon can also become graphite with no barrier, which may be too easy, the precursor alone first goes on depositing at 325 °C in rev-vdW-DF2. Only bare C atoms and chains become graphite, so any other fragments can jam the face, and delay that by over 100 K.", "rev-vdW-DF2": 0.0, "r²SCAN+rVV10": 0.0, "optB88-vdW": 0.0, "RPBE": 0.0}, {"member": "SiH2Cl2", "note": "Any metal from the precursor by itself grows at this compound face's rates, though it would soon cover the face, so such growth may be false. The precursor's carbon has no sink in the model's main runs, so any that stays shuts the face, and limits the growth by assumption. A lack of deposition by the precursor alone, or a window's upper end, is therefore no sign that it's stable. In the other limit, if its carbon can also become graphite with no barrier, which may be too easy, the precursor alone first goes on depositing at 325 °C in rev-vdW-DF2. Only bare C atoms and chains become graphite, so any other fragments can jam the face, and delay that by over 100 K. Growth counts as self-limited at 525 to 650 °C in r²SCAN+rVV10, though it's unlimited at a lower temperature. Only thresholds tell the two apart, so it may still rise in step with the dose.", "rev-vdW-DF2": 0.0, "r²SCAN+rVV10": 0.0, "optB88-vdW": 0.0, "RPBE": 0.0}, {"member": "SiH2I2", "note": "Any metal from the precursor by itself grows at this compound face's rates, though it would soon cover the face, so such growth may be false. The precursor's carbon has no sink in the model's main runs, so any that stays shuts the face, and limits the growth by assumption. A lack of deposition by the precursor alone, or a window's upper end, is therefore no sign that it's stable. In the other limit, if its carbon can also become graphite with no barrier, which may be too easy, the precursor alone first goes on depositing at 325 °C in rev-vdW-DF2. Only bare C atoms and chains become graphite, so any other fragments can jam the face, and delay that by over 100 K. Growth counts as self-limited at 500 to 600 °C in r²SCAN+rVV10; 325 to 350 °C in optB88-vdW, though it's unlimited at a lower temperature. Only thresholds tell the two apart, so it may still rise in step with the dose. In rev-vdW-DF2 at 350 to 400 °C a dose converts or removes nearly all of the main solid in the one layer within reach, so with a deeper reach it might go on.", "rev-vdW-DF2": 0.0, "r²SCAN+rVV10": 0.0, "optB88-vdW": 0.0, "RPBE": 0.0}, {"member": "SiH3CH3", "note": "Any metal from the precursor by itself grows at this compound face's rates, though it would soon cover the face, so such growth may be false. The precursor's carbon has no sink in the model's main runs, so any that stays shuts the face, and limits the growth by assumption. A lack of deposition by the precursor alone, or a window's upper end, is therefore no sign that it's stable. In the other limit, if its carbon can also become graphite with no barrier, which may be too easy, the precursor alone first goes on depositing at 325 °C in rev-vdW-DF2. Only bare C atoms and chains become graphite, so any other fragments can jam the face, and delay that by over 100 K.", "rev-vdW-DF2": 0.0, "r²SCAN+rVV10": 0.0, "optB88-vdW": 0.0, "RPBE": 0.0}, {"member": "SiH3Cl", "note": "Any metal from the precursor by itself grows at this compound face's rates, though it would soon cover the face, so such growth may be false. The precursor's carbon has no sink in the model's main runs, so any that stays shuts the face, and limits the growth by assumption. A lack of deposition by the precursor alone, or a window's upper end, is therefore no sign that it's stable. In the other limit, if its carbon can also become graphite with no barrier, which may be too easy, the precursor alone first goes on depositing at 325 °C in rev-vdW-DF2. Only bare C atoms and chains become graphite, so any other fragments can jam the face, and delay that by over 100 K.", "rev-vdW-DF2": 0.0, "r²SCAN+rVV10": 0.0, "optB88-vdW": 0.0, "RPBE": 0.0}, {"member": "SiH3N(CH3)2", "note": "Any metal from the precursor by itself grows at this compound face's rates, though it would soon cover the face, so such growth may be false. The precursor's carbon has no sink in the model's main runs, so any that stays shuts the face, and limits the growth by assumption. A lack of deposition by the precursor alone, or a window's upper end, is therefore no sign that it's stable. In the other limit, if its carbon can also become graphite with no barrier, which may be too easy, the precursor alone first goes on depositing at 325 °C in rev-vdW-DF2. Only bare C atoms and chains become graphite, so any other fragments can jam the face, and delay that by over 100 K. ", "rev-vdW-DF2": 0.0, "r²SCAN+rVV10": 0.0, "optB88-vdW": 0.0, "RPBE": 0.0}, {"member": "SiH4", "note": "With shared crowding, 175 K. At 175 °C in optB88-vdW the deposit's ratio of Si to Ni is over an eighth off 1, so some or all of it is another silicide or the metal, though it counts as NiSi. Any metal from the precursor by itself grows at this compound face's rates, though it would soon cover the face, so such growth may be false. The precursor's carbon has no sink in the model's main runs, so any that stays shuts the face, and limits the growth by assumption. A lack of deposition by the precursor alone, or a window's upper end, is therefore no sign that it's stable. In the other limit, if its carbon can also become graphite with no barrier, which may be too easy, the precursor alone first goes on depositing at 325 °C in rev-vdW-DF2. Only bare C atoms and chains become graphite, so any other fragments can jam the face, and delay that by over 100 K. At 275 °C in optB88-vdW the cycles don't settle, but swing, and their mean is given. Such swings need the model's uniform layer, and may not be real. In rev-vdW-DF2 at 175 to 225 °C a dose converts or removes nearly all of the main solid in the one layer within reach, so with a deeper reach it might go on.", "rev-vdW-DF2": 50.0, "r²SCAN+rVV10": 0.0, "optB88-vdW": 100.0, "RPBE": 0.0}, {"member": "SiH4 and then H2", "note": "With shared crowding, 175 K. At 175 °C in optB88-vdW the deposit's ratio of Si to Ni is over an eighth off 1, so some or all of it is another silicide or the metal, though it counts as NiSi. Any metal from the precursor by itself grows at this compound face's rates, though it would soon cover the face, so such growth may be false. The precursor's carbon has no sink in the model's main runs, so any that stays shuts the face, and limits the growth by assumption. A lack of deposition by the precursor alone, or a window's upper end, is therefore no sign that it's stable. In the other limit, if its carbon can also become graphite with no barrier, which may be too easy, the precursor alone first goes on depositing at 325 °C in rev-vdW-DF2. Only bare C atoms and chains become graphite, so any other fragments can jam the face, and delay that by over 100 K. Growth counts as self-limited at 625 to 650 °C in r²SCAN+rVV10, though it's unlimited at a lower temperature. Only thresholds tell the two apart, so it may still rise in step with the dose. At 275 °C in optB88-vdW the cycles don't settle, but swing, and their mean is given. Such swings need the model's uniform layer, and may not be real. In rev-vdW-DF2 at 175 to 200 and 325 to 400 °C a dose converts or removes nearly all of the main solid in the one layer within reach, so with a deeper reach it might go on.", "rev-vdW-DF2": 50.0, "r²SCAN+rVV10": 0.0, "RPBE": 0.0}, {"member": "SiHCl3 and then H2", "note": "Any metal from the precursor by itself grows at this compound face's rates, though it would soon cover the face, so such growth may be false. The precursor's carbon has no sink in the model's main runs, so any that stays shuts the face, and limits the growth by assumption. A lack of deposition by the precursor alone, or a window's upper end, is therefore no sign that it's stable. In the other limit, if its carbon can also become graphite with no barrier, which may be too easy, the precursor alone first goes on depositing at 325 °C in rev-vdW-DF2. Only bare C atoms and chains become graphite, so any other fragments can jam the face, and delay that by over 100 K.", "rev-vdW-DF2": 0.0, "r²SCAN+rVV10": 0.0, "optB88-vdW": 0.0, "RPBE": 0.0}]}]}